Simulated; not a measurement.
{"series": "Paramagnetic pairs with F on a site of O in zircon, ZrSiO₄, at the charge +1", "what_changes": "its partner (a small v is a vacancy)", "about": "These values are gathered from the members' own records, and the series may have further members that aren't given here. A pair of members is compared in the methods that have both. The methods disagree on it if two put it in opposite orders, each by more than any stated margin, and it's otherwise too close to tell if one is within that margin. Signs are counted likewise. A percentage is null where the mean size is within the margin. Agreement between methods doesn't show that they're right.", "quantities": [{"quantity": "the principal hyperfine coupling of ¹⁷O, for the shell and along the axis where it's largest in HSE06, in MHz", "methods_and_checks": ["These are calculated by DFT in VASP, in HSE06, a dielectric-dependent PBE0, r²SCAN and PBEsol, all at HSE06's static structure, with no spin–orbit coupling. Even in the hybrids, a small isotropic part can be off by tens of per cent or more for that reason, as each record's tests on radicals show. Each cell has one k-point. For the same spin density a coupling goes as 1/S. Against measured couplings, HSE06's median error in size was 7% for nuclei other than transition-metal guests' own, which passed our check, and 39% for those, which missed it: d³ and d⁵ ions were too small, and the d⁷ and d⁸ ions of Co, Ni and Cu too large."], "members": [{"member": "Al_Si, S = 1/2", "note": "a small coupling of Zr is rough", "HSE06": -296.0, "DD-PBE0": -300.0, "r²SCAN": -270.0, "PBEsol": -145.0}, {"member": "F_O, S = 1/2", "note": "a small coupling of Zr is rough; the PAW file's error in its metal's a is large; never the lowest charge", "HSE06": 9.33, "DD-PBE0": 9.1, "r²SCAN": 4.51, "PBEsol": 9.06}, {"member": "H_i, S = 1/2", "note": "a small coupling of Zr is rough; the PAW file's error in its metal's a is large; never the lowest charge", "HSE06": 9.84, "DD-PBE0": 9.62, "r²SCAN": 4.39, "PBEsol": 8.24}, {"member": "La_Zr, S = 1/2", "note": "a small coupling of Zr is rough", "HSE06": -238.0, "DD-PBE0": -240.0, "r²SCAN": -239.0, "PBEsol": -166.0}, {"member": "N_O, S = 1/2", "note": "a small coupling of Zr is rough", "HSE06": -19.1, "DD-PBE0": -19.0, "r²SCAN": -21.8, "PBEsol": -20.7}, {"member": "P_Si, S = 1/2", "note": "a small coupling of Zr is rough; never the lowest charge", "HSE06": -88.3, "DD-PBE0": -88.6, "r²SCAN": -92.1, "PBEsol": -84.4}, {"member": "Y_Zr, S = 1/2", "note": "a small coupling of Zr is rough", "HSE06": -233.0, "DD-PBE0": -236.0, "r²SCAN": -202.0, "PBEsol": -125.0}], "agreement": {"margin": 1.0, "all methods": {"on_each_member's_sign": {"agree": 7, "disagree": 0}, "on_each_pair's_order": {"agree": 19, "disagree": 1, "too_close_to_tell": 1}}, "DD-PBE0 against HSE06": {"on_each_member's_sign": {"agree": 7, "disagree": 0}, "on_each_pair's_order": {"agree": 20, "disagree": 0, "too_close_to_tell": 1}, "mean_difference": -1.38, "mean_absolute_difference_as_percent_of_the_mean_size": 1.1, "mean_absolute_difference_in_changes_between_members_as_percent_of_their_mean_size": 1.2}, "r²SCAN against HSE06": {"on_each_member's_sign": {"agree": 7, "disagree": 0}, "on_each_pair's_order": {"agree": 20, "disagree": 0, "too_close_to_tell": 1}, "mean_difference": 5.6, "mean_absolute_difference_as_percent_of_the_mean_size": 8.4, "mean_absolute_difference_in_changes_between_members_as_percent_of_their_mean_size": 10.7}, "PBEsol against HSE06": {"on_each_member's_sign": {"agree": 7, "disagree": 0}, "on_each_pair's_order": {"agree": 19, "disagree": 1, "too_close_to_tell": 1}, "mean_difference": 47.3, "mean_absolute_difference_as_percent_of_the_mean_size": 37.9, "mean_absolute_difference_in_changes_between_members_as_percent_of_their_mean_size": 46.1}}}, {"quantity": "the principal hyperfine coupling of ²⁹Si, for the shell and along the axis where it's largest in HSE06, in MHz", "methods_and_checks": ["These are calculated by DFT in VASP, in HSE06, a dielectric-dependent PBE0, r²SCAN and PBEsol, all at HSE06's static structure, with no spin–orbit coupling. Even in the hybrids, a small isotropic part can be off by tens of per cent or more for that reason, as each record's tests on radicals show. Each cell has one k-point. For the same spin density a coupling goes as 1/S. Against measured couplings, HSE06's median error in size was 7% for nuclei other than transition-metal guests' own, which passed our check, and 39% for those, which missed it: d³ and d⁵ ions were too small, and the d⁷ and d⁸ ions of Co, Ni and Cu too large."], "members": [{"member": "Al_Si, S = 1/2", "note": "a small coupling of Zr is rough", "HSE06": 2.5, "DD-PBE0": 2.38, "r²SCAN": 4.74, "PBEsol": 4.49}, {"member": "F_O, S = 1/2", "note": "a small coupling of Zr is rough; the PAW file's error in its metal's a is large; never the lowest charge", "HSE06": 1.3, "DD-PBE0": 1.31, "r²SCAN": 0.75, "PBEsol": 0.81}, {"member": "H_i, S = 1/2", "note": "a small coupling of Zr is rough; the PAW file's error in its metal's a is large; never the lowest charge", "HSE06": -2.21, "DD-PBE0": -2.18, "r²SCAN": -3.44, "PBEsol": -3.11}, {"member": "La_Zr, S = 1/2", "note": "a small coupling of Zr is rough", "HSE06": 25.7, "DD-PBE0": 25.9, "r²SCAN": 24.6, "PBEsol": 19.0}, {"member": "N_O, S = 1/2", "note": "a small coupling of Zr is rough", "HSE06": 35.7, "DD-PBE0": 35.7, "r²SCAN": 37.2, "PBEsol": 32.4}, {"member": "P_Si, S = 1/2", "note": "a small coupling of Zr is rough; never the lowest charge", "HSE06": 17.5, "DD-PBE0": 17.7, "r²SCAN": 18.4, "PBEsol": 12.0}, {"member": "Y_Zr, S = 1/2", "note": "a small coupling of Zr is rough", "HSE06": 23.3, "DD-PBE0": 23.5, "r²SCAN": 21.1, "PBEsol": 15.2}], "agreement": {"margin": 1.0, "all methods": {"on_each_member's_sign": {"agree": 6, "disagree": 0, "too_close_to_tell": 1}, "on_each_pair's_order": {"agree": 21, "disagree": 0}}, "DD-PBE0 against HSE06": {"on_each_member's_sign": {"agree": 7, "disagree": 0}, "on_each_pair's_order": {"agree": 21, "disagree": 0}, "mean_difference": 0.0743, "mean_absolute_difference_as_percent_of_the_mean_size": 0.7, "mean_absolute_difference_in_changes_between_members_as_percent_of_their_mean_size": 0.8}, "r²SCAN against HSE06": {"on_each_member's_sign": {"agree": 6, "disagree": 0, "too_close_to_tell": 1}, "on_each_pair's_order": {"agree": 21, "disagree": 0}, "mean_difference": -0.0629, "mean_absolute_difference_as_percent_of_the_mean_size": 9.0, "mean_absolute_difference_in_changes_between_members_as_percent_of_their_mean_size": 11.3}, "PBEsol against HSE06": {"on_each_member's_sign": {"agree": 6, "disagree": 0, "too_close_to_tell": 1}, "on_each_pair's_order": {"agree": 21, "disagree": 0}, "mean_difference": -3.29, "mean_absolute_difference_as_percent_of_the_mean_size": 24.9, "mean_absolute_difference_in_changes_between_members_as_percent_of_their_mean_size": 25.8}}}, {"quantity": "the principal hyperfine coupling of ⁹¹Zr, for the shell and along the axis where it's largest in HSE06, in MHz", "methods_and_checks": ["These are calculated by DFT in VASP, in HSE06, a dielectric-dependent PBE0, r²SCAN and PBEsol, all at HSE06's static structure, with no spin–orbit coupling. Even in the hybrids, a small isotropic part can be off by tens of per cent or more for that reason, as each record's tests on radicals show. Each cell has one k-point. For the same spin density a coupling goes as 1/S. Against measured couplings, HSE06's median error in size was 7% for nuclei other than transition-metal guests' own, which passed our check, and 39% for those, which missed it: d³ and d⁵ ions were too small, and the d⁷ and d⁸ ions of Co, Ni and Cu too large."], "members": [{"member": "Al_Si, S = 1/2", "note": "a small coupling of Zr is rough", "HSE06": 9.5, "DD-PBE0": 9.45, "r²SCAN": 7.4, "PBEsol": 5.45}, {"member": "F_O, S = 1/2", "note": "a small coupling of Zr is rough; the PAW file's error in its metal's a is large; never the lowest charge", "HSE06": 222.0, "DD-PBE0": 241.0, "r²SCAN": 236.0, "PBEsol": 153.0}, {"member": "H_i, S = 1/2", "note": "a small coupling of Zr is rough; the PAW file's error in its metal's a is large; never the lowest charge", "HSE06": 220.0, "DD-PBE0": 240.0, "r²SCAN": 225.0, "PBEsol": 138.0}, {"member": "La_Zr, S = 1/2", "note": "a small coupling of Zr is rough", "HSE06": 11.6, "DD-PBE0": 12.1, "r²SCAN": 9.89, "PBEsol": 8.51}, {"member": "N_O, S = 1/2", "note": "a small coupling of Zr is rough", "HSE06": 16.5, "DD-PBE0": 16.5, "r²SCAN": 17.6, "PBEsol": 13.5}, {"member": "P_Si, S = 1/2", "note": "a small coupling of Zr is rough; never the lowest charge", "HSE06": -13.7, "DD-PBE0": -13.7, "r²SCAN": -12.8, "PBEsol": -14.1}, {"member": "Y_Zr, S = 1/2", "note": "a small coupling of Zr is rough", "HSE06": 12.6, "DD-PBE0": 11.9, "r²SCAN": 8.64, "PBEsol": 6.16}], "agreement": {"margin": 1.0, "all methods": {"on_each_member's_sign": {"agree": 7, "disagree": 0}, "on_each_pair's_order": {"agree": 18, "disagree": 0, "too_close_to_tell": 3}}, "DD-PBE0 against HSE06": {"on_each_member's_sign": {"agree": 7, "disagree": 0}, "on_each_pair's_order": {"agree": 19, "disagree": 0, "too_close_to_tell": 2}, "mean_difference": 5.54, "mean_absolute_difference_as_percent_of_the_mean_size": 8.0, "mean_absolute_difference_in_changes_between_members_as_percent_of_their_mean_size": 8.9}, "r²SCAN against HSE06": {"on_each_member's_sign": {"agree": 7, "disagree": 0}, "on_each_pair's_order": {"agree": 20, "disagree": 0, "too_close_to_tell": 1}, "mean_difference": 1.89, "mean_absolute_difference_as_percent_of_the_mean_size": 5.7, "mean_absolute_difference_in_changes_between_members_as_percent_of_their_mean_size": 6.3}, "PBEsol against HSE06": {"on_each_member's_sign": {"agree": 7, "disagree": 0}, "on_each_pair's_order": {"agree": 19, "disagree": 0, "too_close_to_tell": 2}, "mean_difference": -24.0, "mean_absolute_difference_as_percent_of_the_mean_size": 33.2, "mean_absolute_difference_in_changes_between_members_as_percent_of_their_mean_size": 33.6}}}]}